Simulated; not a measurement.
{"formula": "ScHf3Pt4", "space_group": "Pm", "property": "plasma frequency and Fermi velocity", "method": {"name": "r²SCAN", "program": "The DFT code and BoltzTraP2 26.3.1", "known_error": "In our tests on 28 metals, its plasma frequencies missed the measured ones by 13% in the median and were mostly too high, most of all in the magnets Fe and FeSn, at 1.7 and 2.6 times the measured."}, "notes": ["BoltzTraP2 interpolated the bands from 2793 irreducible k-points. The sums over the Fermi surface are at 300 K, without spin–orbit coupling. The plasma frequency is Drude's, unscreened. All electrons are taken to have one mean free path λ, which isn't calculated. Correlations that make electrons heavier are left out."], "values": {"plasma_frequency_eV": 3.26, "rms_fermi_velocity_1e5_m_per_s": 3.18, "resistivity_times_mean_free_path_1e-16_ohm_m2": 16.3, "lowest_plasma_frequency_eV": 3.13, "highest_plasma_frequency_eV": 3.47, "resistivity_times_mean_free_path_along_best_axis_1e-16_ohm_m2": 14.7, "resistivity_times_mean_free_path_along_worst_axis_1e-16_ohm_m2": 17.9}, "structure": {"cell": {"a": 5.372, "b": 4.377, "c": 6.339, "beta": 90.37}, "sites": [["Sc", "1a", 0, 0, 0], ["Hf", "1a", 0.2114, 0, 0.4992], ["Hf", "1b", 0.497, 0.5, 0.1438], ["Hf", "1b", 0.7138, 0.5, 0.6435], ["Pt", "1a", 0.5154, 0, 0.8659], ["Pt", "1a", 0.6891, 0, 0.3652], ["Pt", "1b", 0.0186, 0.5, 0.2827], ["Pt", "1b", 0.1946, 0.5, 0.7728]], "relaxed_in": "r²SCAN", "starting_structure": "a guess, made by putting other elements into another crystal's structure, and relaxing or resizing it with learned potentials"}, "ground_state": {"method": "r²SCAN", "program": "dft", "energy_above_hull_meV_per_atom": 19, "magnetic_order": "none"}, "notes_on_the_results": {"notes": ["The plasma frequency is 3.47 eV at 8° from the normal to the ab plane, 3.17 at 8° from a and 3.13 along b, with a root mean square of 3.26. On their own k-mesh, these sums have 0.75 states per eV and atom at the Fermi level.", "The resistivity times λ is 14.7 × 10⁻¹⁶ Ω m² at 19° from the normal to the ab plane, 16.7 at 19° from a and 17.9 along b, with a harmonic mean of 16.3."]}, "run_times": {"this_property": ["r²SCAN single point with band energies, 8 runs (8 atoms, 288 k-points): from 21 s (bands at 320 k-points) to 42 s (bands at 1,396 k-points) on 16 vCPUs (AMD EPYC), summing to 4.0 min.", "BoltzTraP2, band interpolation and Boltzmann transport, 4 runs (8 atoms, 6 bands): from 4 s (140 irreducible k-points) to 60 s (2,793 irreducible k-points) on 4 vCPUs (AMD EPYC), summing to 76 s.", "Together these used 69 vCPU-minutes."]}}